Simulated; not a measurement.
{"series": "Diffusion of In in place of Al, with one Al vacancy, along grain boundaries of RhAl (CsCl type)", "what_changes": "the boundary", "about": "These values are gathered from the members' own records, and the series may have further members that aren't given here. A pair of members is compared in the methods that have both. The methods disagree on it if two put it in opposite orders, each by more than any stated margin, and it's otherwise too close to tell if one is within that margin. Signs are counted likewise. A percentage is null where the mean size is within the margin. Agreement between methods doesn't show that they're right.", "quantities": [{"quantity": "migration barrier in the easiest direction, in eV", "methods_and_checks": ["r²SCAN forms and saddles in the DFT code, from a learned potential's search, with the other methods as single points on those structures, scaled to their own lattices. They're at 0 K, with one defect in a small periodic cell. Each migration barrier counts from the lowest state in its own cell, so a boundary that binds the mover can have a higher one than the crystal and still carry more. A migration barrier leaves out the cost of forming the defect. Antisites weren't sought beside a guest, while one of the host's own defects stands for any small group that was found with that atom less or more. Too few measurements could be compared to pass or fail our migration barriers in conducting compounds. The mean error of r²SCAN was 1.56 eV for 3 loosely measured activation energies of guests in films of TiN (205% of their size, with all of ours too high). Such measurements disagree widely, and a film may have open gaps between its grains."], "members": [{"member": "Σ3 (112)[1-10] symmetric tilt boundary", "r²SCAN": 2.73, "PBEsol": 2.64, "RPBE": 2.46}, {"member": "Σ5 (310)[001] symmetric tilt boundary", "r²SCAN": 2.01, "PBEsol": 1.93, "RPBE": 1.86}, {"member": "Σ3 (111)[1-10] symmetric tilt boundary", "r²SCAN": 3.54, "PBEsol": 3.49, "RPBE": 3.26}], "agreement": {"margin": 0.05, "all methods": {"on_each_member's_sign": {"agree": 3, "disagree": 0}, "on_each_pair's_order": {"agree": 3, "disagree": 0}}, "PBEsol against r²SCAN": {"on_each_member's_sign": {"agree": 3, "disagree": 0}, "on_each_pair's_order": {"agree": 3, "disagree": 0}, "mean_difference": -0.0733, "mean_absolute_difference_as_percent_of_the_mean_size": 2.7, "mean_absolute_difference_in_changes_between_members_as_percent_of_their_mean_size": 2.6}, "RPBE against r²SCAN": {"on_each_member's_sign": {"agree": 3, "disagree": 0}, "on_each_pair's_order": {"agree": 3, "disagree": 0}, "mean_difference": -0.233, "mean_absolute_difference_as_percent_of_the_mean_size": 8.5, "mean_absolute_difference_in_changes_between_members_as_percent_of_their_mean_size": 8.5}}}, {"quantity": "segregation energy of the lowest state, in eV (negative where it's bound)", "methods_and_checks": ["r²SCAN forms and saddles in the DFT code, from a learned potential's search, with the other methods as single points on those structures, scaled to their own lattices. They're at 0 K, with one defect in a small periodic cell. Each migration barrier counts from the lowest state in its own cell, so a boundary that binds the mover can have a higher one than the crystal and still carry more. A migration barrier leaves out the cost of forming the defect. Antisites weren't sought beside a guest, while one of the host's own defects stands for any small group that was found with that atom less or more. Too few measurements could be compared to pass or fail our migration barriers in conducting compounds. The mean error of r²SCAN was 1.56 eV for 3 loosely measured activation energies of guests in films of TiN (205% of their size, with all of ours too high). Such measurements disagree widely, and a film may have open gaps between its grains. "], "members": [{"member": "Σ3 (112)[1-10] symmetric tilt boundary", "r²SCAN": -0.73, "PBEsol": -0.73, "RPBE": -0.7}, {"member": "Σ5 (310)[001] symmetric tilt boundary", "r²SCAN": -1.56, "PBEsol": -1.62, "RPBE": -1.49}, {"member": "Σ3 (111)[1-10] symmetric tilt boundary", "r²SCAN": -2.26, "PBEsol": -2.36, "RPBE": -2.15}], "agreement": {"margin": 0.05, "all methods": {"on_each_member's_sign": {"agree": 3, "disagree": 0}, "on_each_pair's_order": {"agree": 3, "disagree": 0}}, "PBEsol against r²SCAN": {"on_each_member's_sign": {"agree": 3, "disagree": 0}, "on_each_pair's_order": {"agree": 3, "disagree": 0}, "mean_difference": -0.0533, "mean_absolute_difference_as_percent_of_the_mean_size": 3.5, "mean_absolute_difference_in_changes_between_members_as_percent_of_their_mean_size": 6.5}, "RPBE against r²SCAN": {"on_each_member's_sign": {"agree": 3, "disagree": 0}, "on_each_pair's_order": {"agree": 3, "disagree": 0}, "mean_difference": 0.07, "mean_absolute_difference_as_percent_of_the_mean_size": 4.6, "mean_absolute_difference_in_changes_between_members_as_percent_of_their_mean_size": 5.2}}}, {"quantity": "migration barrier in the easiest direction less the perfect crystal's, in eV", "methods_and_checks": ["r²SCAN forms and saddles in the DFT code, from a learned potential's search, with the other methods as single points on those structures, scaled to their own lattices. They're at 0 K, with one defect in a small periodic cell. Each migration barrier counts from the lowest state in its own cell, so a boundary that binds the mover can have a higher one than the crystal and still carry more. A migration barrier leaves out the cost of forming the defect. Antisites weren't sought beside a guest, while one of the host's own defects stands for any small group that was found with that atom less or more. Too few measurements could be compared to pass or fail our migration barriers in conducting compounds. The mean error of r²SCAN was 1.56 eV for 3 loosely measured activation energies of guests in films of TiN (205% of their size, with all of ours too high). Such measurements disagree widely, and a film may have open gaps between its grains."], "members": [{"member": "Σ3 (112)[1-10] symmetric tilt boundary", "r²SCAN": 0.37, "PBEsol": 0.36, "RPBE": 0.44}, {"member": "Σ5 (310)[001] symmetric tilt boundary", "r²SCAN": -0.36, "PBEsol": -0.35, "RPBE": -0.16}, {"member": "Σ3 (111)[1-10] symmetric tilt boundary", "r²SCAN": 1.17, "PBEsol": 1.21, "RPBE": 1.24}], "agreement": {"margin": 0.05, "all methods": {"on_each_member's_sign": {"agree": 3, "disagree": 0}, "on_each_pair's_order": {"agree": 3, "disagree": 0}}, "PBEsol against r²SCAN": {"on_each_member's_sign": {"agree": 3, "disagree": 0}, "on_each_pair's_order": {"agree": 3, "disagree": 0}, "mean_difference": 0.0133, "mean_absolute_difference_as_percent_of_the_mean_size": 3.2, "mean_absolute_difference_in_changes_between_members_as_percent_of_their_mean_size": 3.3}, "RPBE against r²SCAN": {"on_each_member's_sign": {"agree": 3, "disagree": 0}, "on_each_pair's_order": {"agree": 3, "disagree": 0}, "mean_difference": 0.113, "mean_absolute_difference_as_percent_of_the_mean_size": 17.9, "mean_absolute_difference_in_changes_between_members_as_percent_of_their_mean_size": 8.5}}}, {"quantity": "activation energy of that mover's dilute flux in the easiest direction less the perfect crystal's, in eV (with the segregation energy counted)", "methods_and_checks": ["r²SCAN forms and saddles in the DFT code, from a learned potential's search, with the other methods as single points on those structures, scaled to their own lattices. They're at 0 K, with one defect in a small periodic cell. Each migration barrier counts from the lowest state in its own cell, so a boundary that binds the mover can have a higher one than the crystal and still carry more. A migration barrier leaves out the cost of forming the defect. Antisites weren't sought beside a guest, while one of the host's own defects stands for any small group that was found with that atom less or more. Too few measurements could be compared to pass or fail our migration barriers in conducting compounds. The mean error of r²SCAN was 1.56 eV for 3 loosely measured activation energies of guests in films of TiN (205% of their size, with all of ours too high). Such measurements disagree widely, and a film may have open gaps between its grains. "], "members": [{"member": "Σ3 (112)[1-10] symmetric tilt boundary", "r²SCAN": -0.36, "PBEsol": -0.37, "RPBE": -0.26}, {"member": "Σ5 (310)[001] symmetric tilt boundary", "r²SCAN": -1.92, "PBEsol": -1.96, "RPBE": -1.65}, {"member": "Σ3 (111)[1-10] symmetric tilt boundary", "r²SCAN": -1.09, "PBEsol": -1.15, "RPBE": -0.91}], "agreement": {"margin": 0.05, "all methods": {"on_each_member's_sign": {"agree": 3, "disagree": 0}, "on_each_pair's_order": {"agree": 3, "disagree": 0}}, "PBEsol against r²SCAN": {"on_each_member's_sign": {"agree": 3, "disagree": 0}, "on_each_pair's_order": {"agree": 3, "disagree": 0}, "mean_difference": -0.0367, "mean_absolute_difference_as_percent_of_the_mean_size": 3.3, "mean_absolute_difference_in_changes_between_members_as_percent_of_their_mean_size": 3.2}, "RPBE against r²SCAN": {"on_each_member's_sign": {"agree": 3, "disagree": 0}, "on_each_pair's_order": {"agree": 3, "disagree": 0}, "mean_difference": 0.183, "mean_absolute_difference_as_percent_of_the_mean_size": 16.3, "mean_absolute_difference_in_changes_between_members_as_percent_of_their_mean_size": 10.9}}}]}